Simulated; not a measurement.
{"title": "Diffusion of Si through orthorhombic MoN, as an interstitial", "series": ["Guests in orthorhombic MoN, between the sites", "Si in conducting nitrides, between the sites"], "method": "Plane-wave PAW DFT in our DFT code, in a neutral periodic cell of the ideal crystal, of fixed size, at 0 K, with no zero-point energy or spin–orbit coupling. The learned potential PET-OMat-S 1.0 proposed starting structures, and gives none of the values. r²SCAN relaxed them with quicker settings: a 2×2×2 k-mesh, a smearing of 0.2 eV, coarser grids, larger cores for a host's late metals, and plane waves that fade out around 390 eV. r²SCAN's energies are single points at those structures, on a 7×7×6 mesh (interpolated from a coarser one) with that cutoff at 510 eV and a search for lower electronic and magnetic states, and are extrapolated from a smearing of 0.1 eV to none. PBEsol, RPBE and optB86b-vdW gave single points on the coarse mesh, with spin only where r²SCAN has moments and with those structures stretched to each one's own lattice, and take r²SCAN's correction for the mesh. HSE06 did likewise at r²SCAN's lattice, for r²SCAN's lowest form and highest saddle alone, though a hybrid on so coarse a mesh is unreliable in a conductor.", "search": "The potential found 28 forms and tried 103 paths between them. r²SCAN then made 32 relaxations, screened the saddles that could matter by single points, and made 20 climbing-image elastic bands, from bent starts. No saddle's vibrations were calculated. The search lets the guest push out a host atom that stays near, but adds no other defect to the ideal crystal. This is diffusion through the perfect lattice, while in a real film grain boundaries are often much faster.", "definitions": "The migration barrier is the highest saddle of the lowest path found on which the guest can travel without end, over the defect's lowest form. The highest saddle over the guest's own element is the solution energy plus the barrier. The guest comes from diamond-cubic Si. A relaxation volume is by how much the defect would swell the crystal at a fixed shape (which the bulk modulus also assumes), and directions are on the conventional cell's three axes.", "known_errors": "Interstitials' barriers in compounds haven't been checked against measurements. In tests, a final mesh 1.6 times as dense moved 9 barriers by 0.01 eV on average (0.4% of their size, and 0.03 eV at most), and 21 vacancies' formation energies by 0.03 eV on average (1.4% of their size, and 0.13 eV at most). Cells of twice the size moved 14 barriers by 0.09 eV on average (3.0% of their size, and 0.39 eV at most), and 12 vacancies' formation energies by 0.07 eV on average (2.3% of their size, and 0.29 eV at most). VASP in our DFT code's place moved 7 barriers by 0.01 eV on average (0.3% of their size, and 0.02 eV at most), and 4 vacancies' formation energies by 0.01 eV on average (0.3% of their size, and 0.02 eV at most). The search can miss a lower path or form. Of 53 routes that a test searched again, twice as hard and with other potentials, 4 ended with a saddle or a resting form over 0.1 eV lower, and 2 with one that much higher, by up to 23% of the barrier. ", "doubts": ["Some of these results are doubtful; see the notes after them."], "host": {"name": "orthorhombic MoN", "structure": "MnP type, a distortion of the NiAs stacking, as a model of the hexagonal δ phase, which is unstable at 0 K in r²SCAN", "space_group": "Pnma (62)", "r²SCAN lattice constants, Å": [5.619, 2.854, 5.016], "r²SCAN bulk modulus, GPa": 355, "supercell": "96 sites, at least 10.24 Å from their images", "formation energy, eV per atom": {"r²SCAN": -0.51, "PBEsol": -0.61, "RPBE": -0.22, "optB86b-vdW": -0.59}, "r²SCAN mean Bader charges, e": {"Mo": 1.48, "N": -1.48}, "r²SCAN chemical potentials, in eV from the pure elements'": {"Mo-rich": {"Mo": 0.0, "N": -1.03}, "N-rich": {"Mo": -1.03, "N": 0.0}}}, "values": {"migration barrier, eV": {"r²SCAN": 1.85, "PBEsol": 1.73, "RPBE": 1.39, "optB86b-vdW": 1.6, "HSE06": 1.83}, "solution energy, eV": {"r²SCAN": 6.41, "PBEsol": 6.23, "RPBE": 6.13, "optB86b-vdW": 6.3}, "highest saddle over the guest's own element, eV": {"r²SCAN": 8.25, "PBEsol": 7.96, "RPBE": 7.52, "optB86b-vdW": 7.89}, "directions": "That barrier is for travel along [0 1 0] or any equivalent.", "migration barrier within the (1 0 0) plane or any equivalent, eV": {"r²SCAN": 1.87, "PBEsol": 1.8, "RPBE": 1.43, "optB86b-vdW": 1.68}, "migration barrier in all three dimensions, eV": {"r²SCAN": 2.92, "PBEsol": 3.16, "RPBE": 2.65, "optB86b-vdW": 2.93}, "agreement": "r²SCAN, PBEsol, RPBE and optB86b-vdW put the migration barrier from 1.39 to 1.85 eV, a spread of 25% of r²SCAN's value."}, "rates": {"about": "Each is log₁₀ of a rate in s⁻¹, as ν exp(−E/kT) with that functional's energy. ν is 9 THz, the frequency in a sine-shaped well of the limiting hop's r²SCAN height, length and mass. That leaves out the entropy and the number of equivalent hops, which can add two or more decades, and an error of 0.1 eV is 0.75 decades at 400 °C.", "one interstitial's passages over the highest saddle": {"100 °C": {"r²SCAN": -12.0, "PBEsol": -10.4, "RPBE": -5.8, "optB86b-vdW": -8.6}, "400 °C": {"r²SCAN": -0.9, "PBEsol": 0.0, "RPBE": 2.5, "optB86b-vdW": 1.0}, "800 °C": {"r²SCAN": 4.3, "PBEsol": 4.8, "RPBE": 6.4, "optB86b-vdW": 5.5}}}, "the lowest form, in r²SCAN": {"form": "The guest lies off the sites, 1.64 Å from the nearest.", "guest's nearest atoms' distances, Å": {"N": [1.78, 1.79, 1.8]}, "guest's Bader charge, e": 2.19, "guest's Bader volume, Å³": 4.6, "guest's moment, μB": 0.0, "relaxation volume, Å³": 14.1, "atoms around the guest (x y z from it, Å)": "N -0.28 -0.04 1.76; N 0.10 1.52 -0.94; N 0.11 -1.57 -0.88; Mo -1.56 -0.06 -1.73; Mo 1.46 1.56 0.96; Mo -1.57 1.59 0.77; Mo 1.47 -1.58 0.99; Mo -1.55 -1.65 0.76; Mo 1.45 -0.06 -1.96; N 2.71 -0.02 -0.05; N -2.97 -0.02 -0.06; N -0.13 2.82 1.69; N -0.14 -2.88 1.68; N -0.09 -0.04 -3.43; Mo 1.38 0.02 3.19"}, "the highest saddle, in r²SCAN": {"on a hop in which": "the guest moves 1.76 Å and an atom of N moves 1.24 Å", "guest's nearest atoms' distances, Å": {"N": [1.62]}, "guest's Bader charge, e": 1.64, "guest's Bader volume, Å³": 7.0, "guest's moment, μB": 0.0, "relaxation volume, Å³": 20.2, "atoms around the guest (x y z from it, Å)": "N 1.51 -0.49 -0.30; Mo -1.27 -0.79 1.57; Mo -1.14 1.13 -1.48; N 0.34 0.92 2.19; Mo -1.12 -1.95 -1.06; N 0.52 2.43 -0.33; Mo 1.90 -0.53 1.66; Mo 1.90 1.14 -1.40; N -2.55 0.91 0.50; Mo -1.05 2.41 1.17; N 0.33 -1.93 2.24; N 0.37 0.99 -2.91; Mo 1.87 -2.09 -1.34; N -2.37 -0.48 -2.07; N 0.47 -3.25 -0.27; N -2.63 -1.95 0.51; Mo 1.79 2.41 1.47; N 3.15 1.03 0.55; N 0.32 -1.89 -2.77"}, "path": {"about": "Energies here are r²SCAN's with the quicker settings, over form A, which is the lowest with the final ones. These hops can be repeated without end, and each round advances the guest by 2.85 Å along [0 1 0] on average.", "forms": {"A": {"energy, eV": 0.0, "form": "The guest lies off the sites, 1.64 Å from the nearest."}, "B": {"energy, eV": 1.43, "form": "The guest is on a site of N, 0.31 Å from its centre. An atom of N lies off the sites, 1.61 Å from the guest."}}, "hops": [{"from": "A", "to": "B", "in which": "the guest moves 1.76 Å and an atom of N moves 1.24 Å", "top, eV": 1.81}, {"from": "B", "to": "A", "in which": "the guest moves 1.76 Å and an atom of N moves 1.24 Å", "top, eV": 1.81}]}, "notes_on_the_results": {"doubts": ["With the quicker settings the perfect supercell distorts by itself, and gains 0.07 eV. Its defects may distort it differently, so their energies are uncertain by about that much."]}, "run_times": ["r²SCAN relaxation of the perfect supercell, in our DFT code (96 atoms): 48 s on 16 vCPUs (AMD EPYC).", "r²SCAN single points at the full cutoff, on the fine mesh with a search for lower electronic states, and on the coarse mesh, in our DFT code, 5 runs (96 to 97 atoms): 607 to 1,291 s each on 16 vCPUs (AMD EPYC, Intel Xeon).", "single points in PBEsol, RPBE, optB86b-vdW, in our DFT code, 2 runs (96 to 97 atoms): 63 to 482 s each on 8 vCPUs (AMD EPYC).", "relaxations of a reference crystal or molecule in each functional, in our DFT code, 8 runs (1 to 8 atoms): 6 to 66 s each on 8 vCPUs (AMD EPYC).", "a search for forms and paths with the learned potential PET-OMat-S 1.0, which only proposes structures (97 atoms): 1,303 s on 8 vCPUs (AMD EPYC).", "a stretch of the search for the lowest path, which is many r²SCAN relaxations and elastic bands, in our DFT code, 5 runs (97 atoms): 1,561 to 4,923 s each on 16 vCPUs (AMD EPYC, Intel Xeon).", "single points in HSE06, in our DFT code (97 atoms): 38 s on one H100."]}